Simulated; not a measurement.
{"material": "amorphous Si₆₆Y₃₄ oxynitride with 18% N", "family": "silicate, aluminate and oxynitride glasses", "design": {"Al": 0, "Mg": 0, "Sr": 0, "La": 0, "Y": 34, "Sc": 0, "Ta": 0, "Ti": 0, "nitrogen": 18}, "nominal_atomic_percent": {"Si": 24.64, "Y": 12.69, "O": 51.39, "N": 11.28}, "method": "One small cell of this glass, which a learned potential quenched from the melt. r²SCAN in the DFT code relaxed the atoms without spin, in a cell whose volume the potential had set, and HSE06 was run on the result. A gap lies between a cell's highest filled and lowest empty levels at Γ, so tail and defect states count. The formation energy is from the elements' crystals and O₂ and N₂ molecules, with no correction. The quench is many orders of magnitude faster than any real melt's, and the glass has no hydrogen or pores, so a deposited film may be denser or lighter. This composition may crystallise, unmix or lose nitrogen when it is really melted.", "check_against_measurements": "None of these values has been checked against measurements.", "atoms_in_the_cell": {"N": 9, "O": 43, "Si": 20, "Y": 11}, "shows_crystalline_order": false, "formation_energy_ev_per_atom": -2.866, "r2scan_gap_ev": 4.021, "hse06_gap_ev": 4.952, "relaxation": {"converged": true, "steps": 6, "energy_change_ev": -0.136, "largest_force_left_ev_per_angstrom": 0.042}, "structure_from_the_learned_potential": {"cubic_cell_side_angstrom": 10.365, "positions_angstrom": {"N": [[1.341, 9.694, 3.15], [7.588, 0.695, 1.993], [3.675, 4.281, 7.757], [10.2, 7.632, 4.594], [2.938, 1.977, 9.201], [9.161, 5.107, 8.001], [3.095, 10.313, 0.851], [1.395, 6.181, 7.355], [7.674, 6.586, 4.898]], "O": [[3.303, 1.274, 3.297], [1.168, 10.315, 9.219], [2.176, 7.841, 10.103], [5.664, 3.83, 5.935], [0.861, 5.19, 9.849], [0.962, 3.479, 7.838], [6.962, 9.25, 4.061], [9.649, 4.909, 4.296], [2.522, 2.128, 6.404], [3.225, 5.461, 5.414], [0.362, 2.546, 3.809], [6.524, 10.027, 9.811], [6.055, 5.24, 2.08], [4.345, 10.054, 5.679], [4.249, 3.968, 3.468], [8.659, 6.257, 2.414], [0.832, 9.781, 5.951], [3.776, 4.444, 0.838], [7.318, 8.418, 1.383], [8.634, 2.755, 6.102], [7.06, 8.515, 6.668], [2.534, 8.165, 5.141], [9.149, 9.992, 0.076], [5.204, 7.649, 4.812], [0.962, 1.656, 0.856], [4.685, 7.884, 0.374], [3.866, 9.501, 8.873], [9.387, 0.896, 8.036], [1.767, 4.832, 3.287], [10.035, 8.624, 8.237], [6.515, 4.697, 8.376], [3.591, 6.451, 2.842], [5.556, 2.627, 1.533], [7.448, 2.259, 10.232], [7.949, 3.463, 2.313], [3.921, 7.063, 7.511], [4.028, 9.133, 3.13], [10.207, 4.333, 1.805], [7.53, 7.081, 8.827], [5.733, 2.329, 7.994], [8.994, 0.574, 4.298], [6.526, 1.642, 4.281], [8.11, 5.006, 0.129]], "Si": [[5.334, 3.861, 7.525], [7.588, 9.8, 0.677], [0.357, 4.071, 3.348], [3.038, 5.759, 7.018], [1.035, 8.825, 4.602], [3.253, 5.257, 3.846], [6.789, 8.016, 5.165], [2.005, 1.011, 10.205], [3.432, 8.841, 10.339], [9.117, 6.533, 3.991], [4.006, 8.793, 4.766], [8.66, 4.849, 1.61], [7.172, 2.278, 1.43], [4.903, 4.137, 1.916], [2.541, 2.914, 7.856], [0.51, 5.039, 8.298], [9.919, 10.056, 8.974], [7.47, 0.421, 3.766], [7.851, 5.533, 8.982], [2.875, 10.261, 2.614]], "Y": [[10.192, 0.804, 2.397], [7.47, 3.808, 4.736], [5.001, 1.308, 9.779], [5.707, 8.209, 8.464], [0.115, 1.532, 5.916], [2.01, 8.504, 7.702], [5.673, 7.389, 2.3], [9.119, 7.228, 6.893], [8.119, 2.69, 8.178], [2.23, 5.885, 0.872], [4.331, 1.834, 5.055]]}}, "structure_relaxed_by_dft": {"cubic_cell_side_angstrom": 10.365, "positions_angstrom": {"N": [[1.345, 9.735, 3.164], [7.559, 0.708, 2.001], [3.671, 4.267, 7.752], [10.22, 7.619, 4.556], [2.93, 1.975, 9.21], [9.154, 5.134, 7.953], [3.09, 10.326, 0.841], [1.422, 6.182, 7.369], [7.691, 6.611, 4.875]], "O": [[3.304, 1.312, 3.261], [1.161, 10.303, 9.242], [2.202, 7.81, 10.14], [5.725, 3.842, 5.988], [0.809, 5.18, 9.836], [0.966, 3.484, 7.828], [6.938, 9.277, 4.064], [9.636, 4.901, 4.3], [2.507, 2.087, 6.413], [3.29, 5.481, 5.42], [0.346, 2.525, 3.827], [6.525, 10.045, 9.812], [6.01, 5.265, 1.973], [4.383, 10.084, 5.623], [4.29, 3.997, 3.476], [8.694, 6.257, 2.386], [0.803, 9.713, 5.973], [3.69, 4.394, 0.845], [7.342, 8.446, 1.405], [8.659, 2.737, 6.129], [7.062, 8.508, 6.646], [2.562, 8.193, 5.12], [9.146, 10.02, 0.104], [5.2, 7.653, 4.796], [0.942, 1.667, 0.847], [4.726, 7.955, 0.37], [3.835, 9.477, 8.859], [9.401, 0.869, 8.042], [1.785, 4.795, 3.357], [10.015, 8.603, 8.283], [6.536, 4.643, 8.421], [3.562, 6.451, 2.81], [5.544, 2.646, 1.528], [7.448, 2.276, 10.25], [7.96, 3.489, 2.301], [3.955, 7.055, 7.509], [4.038, 9.164, 3.105], [10.259, 4.329, 1.827], [7.48, 7.06, 8.828], [5.696, 2.31, 8.031], [8.987, 0.541, 4.291], [6.537, 1.672, 4.29], [8.189, 4.992, 0.103]], "Si": [[5.337, 3.847, 7.559], [7.581, 9.816, 0.681], [0.364, 4.053, 3.385], [3.059, 5.763, 7.022], [1.055, 8.809, 4.595], [3.278, 5.271, 3.854], [6.777, 8.023, 5.138], [1.995, 1.02, 10.214], [3.429, 8.842, 10.34], [9.129, 6.529, 3.97], [4.023, 8.816, 4.733], [8.717, 4.847, 1.589], [7.163, 2.301, 1.443], [4.858, 4.151, 1.892], [2.536, 2.899, 7.85], [0.498, 5.041, 8.279], [9.922, 10.04, 9.006], [7.46, 0.434, 3.774], [7.857, 5.528, 8.967], [2.882, 10.284, 2.602]], "Y": [[10.163, 0.782, 2.366], [7.491, 3.784, 4.765], [4.979, 1.336, 9.844], [5.699, 8.254, 8.449], [0.114, 1.471, 5.901], [1.99, 8.466, 7.748], [5.653, 7.394, 2.257], [9.094, 7.265, 6.867], [8.122, 2.646, 8.183], [2.125, 5.836, 0.92], [4.311, 1.841, 5.029]]}}, "run_times": ["a learned potential's quench at 7 K/ps in LAMMPS, 4 melts to a run, 4 runs (399 to 402 atoms): 4,473 to 4,693 s each on 4 vCPUs (AMD EPYC).", "a learned potential's quench of 6 small cells in LAMMPS (83 atoms): 190 s on 4 vCPUs (AMD EPYC).", "r²SCAN relaxation, 6 runs (78 to 83 atoms): 60 to 99 s each on 16 vCPUs (Intel Xeon).", "r²SCAN single point, 6 runs (78 to 83 atoms): 9 to 17 s each on 16 vCPUs (Intel Xeon).", "HSE06 single point, 6 runs (78 to 83 atoms): 19 to 35 s each on 16 vCPUs (Intel Xeon)."]}